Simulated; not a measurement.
{"formula": "Sc2Ir5Sn", "space_group": "Pbam", "property": "plasma frequency and Fermi velocity", "method": {"name": "r²SCAN", "program": "The DFT code and BoltzTraP2 26.3.1", "known_error": "In our tests on 28 metals, its plasma frequencies missed the measured ones by 13% in the median and were mostly too high, most of all in the magnets Fe and FeSn, at 1.7 and 2.6 times the measured."}, "notes": ["BoltzTraP2 interpolated the bands from 972 irreducible k-points. The sums over the Fermi surface are at 300 K, without spin–orbit coupling. The plasma frequency is Drude's, unscreened. All electrons are taken to have one mean free path λ, which isn't calculated. Correlations that make electrons heavier are left out."], "structure": {"cell": {"a": 5.548, "b": 11.105, "c": 4.094}, "sites": [["Sc", "4g", 0.2062, 0.1372, 0], ["Ir", "2b", 0, 0, 0.5], ["Ir", "4g", 0.2199, 0.3801, 0], ["Ir", "4h", 0.0376, 0.7564, 0.5], ["Sn", "2d", 0, 0.5, 0.5]], "relaxed_in": "r²SCAN", "starting_structure": "a guess, made by putting other elements into another crystal's structure, and relaxing or resizing it with learned potentials"}, "values": {"plasma_frequency_eV": 2.94, "rms_fermi_velocity_1e5_m_per_s": 3.59, "resistivity_times_mean_free_path_1e-16_ohm_m2": 22.2, "lowest_plasma_frequency_eV": 2.42, "highest_plasma_frequency_eV": 3.43, "resistivity_times_mean_free_path_along_best_axis_1e-16_ohm_m2": 17.1, "resistivity_times_mean_free_path_along_worst_axis_1e-16_ohm_m2": 30.7}, "ground_state": {"method": "r²SCAN", "program": "dft", "energy_above_hull_meV_per_atom": 0, "magnetic_order": "none"}, "notes_on_the_results": {"notes": ["The plasma frequency is 3.43 eV along c, 2.90 along a and 2.42 along b, with a root mean square of 2.94. On their own k-mesh, these sums have 0.41 states per eV and atom at the Fermi level.", "The resistivity times λ is 17.1 × 10⁻¹⁶ Ω m² along c, 22.8 along a and 30.7 along b, with a harmonic mean of 22.2."]}, "run_times": {"this_property": ["r²SCAN single point with band energies, 8 runs (16 atoms, 180 k-points): from 12 s (bands at 64 k-points) to 45 s (bands at 320 k-points) on 16 vCPUs (AMD EPYC), summing to 3.9 min.", "BoltzTraP2, band interpolation and Boltzmann transport, 4 runs (16 atoms, 10 bands): from 4 s (64 irreducible k-points) to 8 s (972 irreducible k-points) on 4 vCPUs (AMD EPYC), summing to 21 s.", "Together these used 64 vCPU-minutes."]}}